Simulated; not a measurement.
{"series": "Adsorption of OHx on hydroxylated α-Al₂O₃(0001), with 15.3 bridging OH per nm², beyond DFT", "what_changes": "the number of H", "about": "These values are gathered from the members' own records, and the series may have further members that aren't given here. A pair of members is compared in the methods that have both. The methods disagree on it if two put it in opposite orders, each by more than any stated margin, and it's otherwise too close to tell if one is within that margin. Signs are counted likewise. A percentage is null where the mean size is within the margin. Agreement between methods doesn't show that they're right.", "quantities": [{"quantity": "adsorption energy, in eV", "methods_and_checks": ["Plane-wave PAW DFT, with one adsorbate in a periodic slab's cell. A learned potential proposed the poses, r²SCAN+rVV10 relaxed the best, and the other functionals took its lowest structure, which they relaxed again on metals and left as it was elsewhere, so another form may be lower in them. Each value is for the lowest structure found in which the adsorbate stays whole, counted from the clean slab and the free adsorbate, and is negative for binding. A member that reacted in every start, or in effect in its lowest structure, is missing. Reactions weren't searched for and no barrier was calculated, so a member with no remark on a lower product may be only metastable too. Members can also differ in their cell, as each one's coverage shows, and unlike surfaces in their slab's thickness and in how fully they're ended. The methods beyond DFT are single points on r²SCAN+rVV10's structures. The RPA takes the whole slab and PBEsol's orbitals, and rSE adds renormalised single excitations. A CCSD(T)-corrected value is RPA+rSE's on the slab, or failing that r²SCAN+rVV10's, plus CCSD(T)'s difference from it on a capped cluster."], "members": [{"member": "O", "note": "0.7 per nm²; O bonded to the surface's O at 1.48 Å, hydrogen-bonded; in r²SCAN+rVV10 its class is unchecked against measurements; in RPA+rSE its class is unchecked against measurements", "RPA+rSE": -1.12, "RPA": -0.78, "r²SCAN+rVV10": -1.16, "rev-vdW-DF2": -1.59, "RPBE-D3": -1.23, "HSE06-D3": -1.0, "ωB97M-V": -1.08}, {"member": "H2O", "note": "0.7 per nm²; hydrogen-bonded; in r²SCAN+rVV10 its class is unchecked against measurements; in RPA+rSE its class is unchecked against measurements", "RPA+rSE": -0.64, "RPA": -0.49, "r²SCAN+rVV10": -0.7, "rev-vdW-DF2": -0.66, "RPBE-D3": -0.6, "HSE06-D3": -0.68, "ωB97M-V": -0.62}], "agreement": {"margin": 0.05, "all methods": {"on_each_member's_sign": {"agree": 2, "disagree": 0}, "on_each_pair's_order": {"agree": 1, "disagree": 0}}, "RPA against RPA+rSE": {"on_each_member's_sign": {"agree": 2, "disagree": 0}, "on_each_pair's_order": {"agree": 1, "disagree": 0}, "mean_difference": 0.245, "mean_absolute_difference_as_percent_of_the_mean_size": 27.8, "mean_absolute_difference_in_changes_between_members_as_percent_of_their_mean_size": 39.6}, "r²SCAN+rVV10 against RPA+rSE": {"on_each_member's_sign": {"agree": 2, "disagree": 0}, "on_each_pair's_order": {"agree": 1, "disagree": 0}, "mean_difference": -0.05, "mean_absolute_difference_as_percent_of_the_mean_size": 5.7, "mean_absolute_difference_in_changes_between_members_as_percent_of_their_mean_size": 4.2}, "rev-vdW-DF2 against RPA+rSE": {"on_each_member's_sign": {"agree": 2, "disagree": 0}, "on_each_pair's_order": {"agree": 1, "disagree": 0}, "mean_difference": -0.245, "mean_absolute_difference_as_percent_of_the_mean_size": 27.8, "mean_absolute_difference_in_changes_between_members_as_percent_of_their_mean_size": 93.7}, "RPBE-D3 against RPA+rSE": {"on_each_member's_sign": {"agree": 2, "disagree": 0}, "on_each_pair's_order": {"agree": 1, "disagree": 0}, "mean_difference": -0.035, "mean_absolute_difference_as_percent_of_the_mean_size": 8.5, "mean_absolute_difference_in_changes_between_members_as_percent_of_their_mean_size": 31.2}, "HSE06-D3 against RPA+rSE": {"on_each_member's_sign": {"agree": 2, "disagree": 0}, "on_each_pair's_order": {"agree": 1, "disagree": 0}, "mean_difference": 0.04, "mean_absolute_difference_as_percent_of_the_mean_size": 9.1, "mean_absolute_difference_in_changes_between_members_as_percent_of_their_mean_size": 33.3}, "ωB97M-V against RPA+rSE": {"on_each_member's_sign": {"agree": 2, "disagree": 0}, "on_each_pair's_order": {"agree": 1, "disagree": 0}, "mean_difference": 0.03, "mean_absolute_difference_as_percent_of_the_mean_size": 3.4, "mean_absolute_difference_in_changes_between_members_as_percent_of_their_mean_size": 4.2}}}]}